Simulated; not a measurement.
{"property": "how strain changes a point defect's energies", "host": "hexagonal La2O3", "formula": "La2O3", "defect": "Zr on a site of La paired with an interstitial H", "symbol": "Zr_La–H_i", "method": "Plane-wave PAW DFT, in a supercell of 120 sites with one k-point away from Γ, Gaussian smearing of 0.01 eV and no symmetry, at 0 K and without vibrations, dispersion or spin–orbit coupling. Each charge starts from its own lowest site, structure and spin, which a search of many sites, rebonded shapes and random moves had found in r²SCAN and HSE06, without strain and with an older build. HSE06 relaxed the atoms to 0.005 eV/Å without strain, and to 0.01 at each strain of the series. DD-r²SCAN and r²SCAN each moved the atoms again, without strain. Each method has its own lattice and elastic constants, and its cutoff's middle is 510 eV in HSE06, 570 eV in DD-r²SCAN and 570 eV in r²SCAN. DD-r²SCAN is a dielectric-dependent global hybrid on r²SCAN, whose 22.5% of exact exchange is the inverse of r²SCAN's optical permittivity. Each relaxed cell was searched for lower electronic states. A strained one starts from the unstrained structure and magnetic order, so another form may come lower under strain. Dipoles come from the stress less the perfect supercell's, averaged over the defect's own symmetry. Charged formation energies have Kumagai and Oba's correction, with r²SCAN's static permittivity and its slope in the strain. Their dipoles take the band edge's own slope, in place of the program's estimated offset.", "known_error": "Against measurements, and as a share of their mean size, HSE06 missed the volumes of 12 dopants in Si, Ge, GaAs and diamond by 20% on average, the pressure shifts of 16 levels in Si, Ge, GaAs and InP by 19%, and the traceless dipoles of 6 defects in Si and diamond by 26%, with every clear sign right. Most of those levels' shifts are largely the band's own. No other host was checked, and so no oxide or nitride.", "definitions": "Strain and stress are positive in tension. The conventional cell's a lies along x and its b in the plane of x and y, and tensors are listed as xx, yy, zz, yz, xz and xy. The elastic dipole is minus the formation energy's slope in the strain, with the atoms' chemical potentials fixed. The relaxation volume is that energy's slope in the pressure, where 1 Å³ is 6.24 meV/GPa. It's the crystal's change of volume at a fixed number of sites. An atom's listed neighbours are only its nearest, and may leave out bonds that are over about a tenth longer. A charged defect's values depend on where its electrons go, and have the Fermi level tied to the valence band's top unless they name the conduction band. Where a strain splits either edge, dipoles and slopes take its mean, while the series takes the highest valence state and the lowest conduction one. In this host two valleys of the valence band's top are nearly level, so its slope is a blend of theirs. Under biaxial strain the crystal is a film on the named plane with a free face, and under uniaxial stress a bar along the named direction with free sides, both by linear elasticity. Planes or directions that are alike in HSE06 are listed apart where another method tells them apart. They may be alike only by chance. Otherwise that method's state has less symmetry, or a slight distortion was averaged away in HSE06, and then which of them is singled out is arbitrary. Slopes are for the printed orientation under each equivalent plane or direction. The series takes at each sign the one that lowers the energy most, as if the defect could turn. Each charge is oriented and turned by itself, so the difference of two charges' printed slopes needn't be a level's. The values hold only for the printed form and its copies under the host's symmetry. Any form on an unlike site or along an unlike bond wasn't strained, though it can lie close in energy and have slopes of the other sign.", "notes": ["By the search it can also take the charge -2, at which it wasn't strained."], "host_crystal": {"space_group": "P-3m1", "a_b_c_Å": {"HSE06": [3.919, 3.919, 6.139], "DD-r²SCAN": [3.923, 3.923, 6.111], "r²SCAN": [3.935, 3.935, 6.127]}, "volume_per_atom_Å3": {"HSE06": 16.33, "DD-r²SCAN": 16.29, "r²SCAN": 16.43}, "bulk_modulus_GPa": {"HSE06": 117, "DD-r²SCAN": 121, "r²SCAN": 116}, "elastic_constants_in_HSE06_GPa": {"C11": 215, "C12": 127, "C13": 83, "C14": 35, "C24": -35, "C33": 138, "C44": 63, "C56": 35, "C66": 44}, "band_gap_eV": {"HSE06": 5.28, "DD-r²SCAN": 6.05, "r²SCAN": 4.23}, "gap_under_pressure_meV_per_GPa": {"HSE06": 5.2, "DD-r²SCAN": 3.0, "r²SCAN": 1.8}, "dipole_to_add_per_unit_charge_for_the_conduction_band_in_HSE06_eV": [3.6, 3.6, -1.3, 0.0, 0.0, 0.0]}, "states": [{"charge": 2, "net_spin_μB": 0, "structure_in_HSE06": {"point_group_within_0.1_Å": "1", "in_words": "One H lies between the sites, with 1 O at 0.98 Å. One Zr has 5 O at 2.02 to 2.12 Å, and lies 0.39 Å from a site of La, which in the perfect crystal has 7 neighbours at a mean 2.53 Å. The host's other largest moves are O by 1.01 Å, O by 0.56 Å, O by 0.36 Å and O by 0.34 Å.", "nearest_atoms_Å": ["H 0.76 -0.74 0.66", "Zr -0.76 0.74 -0.67", "O 1.54 -0.62 1.25", "O -0.54 -1.22 -0.25", "O -2.60 1.50 -1.09", "O 1.11 1.47 -1.08", "O -0.75 0.45 -2.73", "O -0.73 2.24 0.83", "O -3.03 -0.67 1.23"]}, "Bader_charges_and_volumes_in_HSE06": "H +0.58 e and 1.4 Å³; Zr +2.60 e and 11.4 Å³; the perfect host's La +2.13 e and 18.6 Å³; the perfect host's O -1.42 e and 14.8 Å³", "elastic_dipole_eV": {"HSE06": [0.5, -2.7, 4.8, -1.1, -1.1, -0.6], "DD-r²SCAN": [-0.6, -3.8, 4.2, -1.3, -1.0, -0.8], "r²SCAN": [-1.4, -4.2, 5.2, -1.3, -1.0, -0.8]}, "relaxation_volume_Å3": {"HSE06": 3.5, "DD-r²SCAN": 2.4, "r²SCAN": 3.1}, "relaxation_volume_with_the_Fermi_level_at_the_conduction_band_Å3": {"HSE06": 5.1, "DD-r²SCAN": 3.4, "r²SCAN": 3.7}, "slopes_of_the_formation_energy": {"meV_per_%_of_biaxial_strain": {"(0 0 1)": {"HSE06": 80, "DD-r²SCAN": 97, "r²SCAN": 122}}, "meV_per_%_of_strain_under_uniaxial_stress": {"[1 0 0]": {"HSE06": -23, "DD-r²SCAN": -17, "r²SCAN": -10}, "[1 1 0]": {"HSE06": 32, "DD-r²SCAN": 41, "r²SCAN": 44}, "[0 1 0]": {"HSE06": 32, "DD-r²SCAN": 33, "r²SCAN": 35}}}}, {"charge": 0, "net_spin_μB": 0, "structure_in_HSE06": {"point_group_within_0.1_Å": "1", "in_words": "One Zr has 6 O at 2.10 to 2.18 Å, and lies 0.21 Å from a site of La, which in the perfect crystal has 7 neighbours at a mean 2.53 Å. One H lies between the sites, with 2 La at 2.44 to 2.45 Å, 6 O at 2.53 to 2.67 Å, 4 La at 2.64 to 2.80 Å and 1 O at 2.85 Å. The host's other largest moves are O by 1.04 Å, O by 0.50 Å, O by 0.50 Å and O by 0.47 Å.", "nearest_atoms_Å": ["Zr -1.90 -1.09 0.81", "H 1.90 1.09 -0.81", "O -0.31 -0.19 -0.23", "O -3.52 -0.15 -0.20", "O -1.89 -2.97 -0.18", "O -0.33 -1.98 2.01", "O -1.89 0.73 1.98", "O -3.47 -1.99 2.02", "La 0.11 2.14 0.47", "La 1.93 -0.99 0.50", "O 2.05 -1.20 -1.87", "O -0.01 2.34 -1.91", "O 1.98 3.51 0.04", "O 4.04 -0.04 0.05", "La 0.20 0.09 -2.56", "O 4.07 2.35 -1.74", "La 3.92 2.26 0.60", "La 3.96 0.09 -2.40", "La 2.05 3.38 -2.42", "O 1.87 1.09 2.04"]}, "Bader_charges_and_volumes_in_HSE06": "Zr +2.68 e and 10.4 Å³; H -0.60 e and 7.4 Å³", "elastic_dipole_eV": {"HSE06": [-1.7, 0.1, 4.6, -0.4, 0.2, -1.1], "DD-r²SCAN": [-3.8, -2.4, 3.1, 0.0, 0.0, -1.2], "r²SCAN": [-3.2, -1.9, 3.2, 0.0, 0.0, -1.1]}, "relaxation_volume_Å3": {"HSE06": 3.4, "DD-r²SCAN": 1.2, "r²SCAN": 1.5}, "slopes_of_the_formation_energy": {"meV_per_%_of_biaxial_strain": {"(0 0 1)": {"HSE06": 72, "DD-r²SCAN": 101, "r²SCAN": 93}}, "meV_per_%_of_strain_under_uniaxial_stress": {"[1 0 0]": {"HSE06": 23, "DD-r²SCAN": 31, "r²SCAN": 28}, "[1 1 0]": {"HSE06": 24, "DD-r²SCAN": 31, "r²SCAN": 28}, "[0 1 0]": {"HSE06": -11, "DD-r²SCAN": -3, "r²SCAN": -3}}}}], "levels": [{"transition": "(+2/0)", "above_the_valence_band_eV": {"HSE06": 3.36, "DD-r²SCAN": 3.79, "r²SCAN": 2.6}, "growth_of_its_distance_from_the_valence_band_meV_per_GPa": {"HSE06": 0, "DD-r²SCAN": -4, "r²SCAN": -5}, "growth_of_its_distance_from_the_conduction_band_meV_per_GPa": {"HSE06": 5, "DD-r²SCAN": 7, "r²SCAN": 7}}], "agreement_of_the_methods": "Each of the defect's volumes and slopes has 3 methods. Of the 13 that aren't close to zero, they agree on every sign, and their range is a median 30% of the largest size. They agree on the order of the charges' volumes.", "series_in_HSE06": {"hydrostatic_pressure": {"volume_change_%": [-1.5, 0.0, 1.5], "pressure_GPa": [1.81, 0.0, -1.7], "band_gap_eV": [5.284, 5.28, 5.272], "charge_+2": {"change_in_formation_energy_meV": [39, 0, -48], "the_same_at_the_conduction_band_meV": [47, 0, -63], "mean_distance_from_H_to_its_1_nearest_O_Å": [0.982, 0.983, 0.983], "mean_distance_from_Zr_to_its_5_nearest_O_Å": [2.059, 2.061, 2.064]}, "charge_0": {"change_in_formation_energy_meV": [26, 0, -53], "mean_distance_from_Zr_to_its_6_nearest_O_Å": [2.141, 2.142, 2.144], "mean_distance_from_H_to_its_4_nearest_La_Å": [2.561, 2.565, 2.57]}, "(+2/0)_above_the_valence_band_eV": [3.354, 3.36, 3.358]}, "biaxial_strain_on_(0 0 1)": {"strain_%": [-2.0, -1.0, 0.0, 1.0, 2.0], "stress_GPa": [-5.24, -2.52, 0.0, 2.3, 4.39], "volume_change_per_unit_strain": 0.79, "band_gap_eV": [5.377, 5.353, 5.28, 5.163, 5.05], "rise_of_the_valence_top_beyond_its_mean_slope_meV": [62, 15, 0, 29, 56], "charge_+2": {"change_in_formation_energy_meV": [-70, -57, 0, 121, 207], "the_same_at_the_conduction_band_meV": [124, 90, 0, -112, -252], "mean_distance_from_H_to_its_1_nearest_O_Å": [0.982, 0.982, 0.983, 0.983, 0.984], "mean_distance_from_Zr_to_its_5_nearest_O_Å": [2.054, 2.058, 2.061, 2.064, 2.066]}, "charge_0": {"change_in_formation_energy_meV": [-195, -86, 0, 56, 72], "mean_distance_from_Zr_to_its_6_nearest_O_Å": [2.137, 2.14, 2.142, 2.144, 2.146], "mean_distance_from_H_to_its_4_nearest_La_Å": [2.536, 2.551, 2.565, 2.578, 2.591]}, "(+2/0)_above_the_valence_band_eV": [3.298, 3.346, 3.36, 3.327, 3.293]}, "uniaxial_stress_along_[1 0 0]_unless_another_is_named": {"strain_%": [-1.0, 0.0, 1.0], "stress_GPa": [-0.83, 0.0, 0.81], "volume_change_per_unit_strain": 0.13, "band_gap_eV": [5.257, 5.28, 5.249], "rise_of_the_valence_top_beyond_its_mean_slope_meV": [35, 0, 14], "charge_+2": {"direction": ["[1 1 0]", null, "[1 0 0]"], "change_in_formation_energy_meV": [38, 0, 3], "the_same_at_the_conduction_band_meV": [-8, 0, -59], "mean_distance_from_H_to_its_1_nearest_O_Å": [0.983, 0.983, 0.983], "mean_distance_from_Zr_to_its_5_nearest_O_Å": [2.061, 2.061, 2.06]}, "charge_0": {"direction": ["[1 1 0]", null, "[0 1 0]"], "change_in_formation_energy_meV": [-34, 0, -20], "mean_distance_from_Zr_to_its_6_nearest_O_Å": [2.141, 2.142, 2.142], "mean_distance_from_H_to_its_4_nearest_La_Å": [2.559, 2.565, 2.561]}, "(+2/0)_above_the_valence_band_eV": [3.324, 3.36, 3.349]}}, "run_times": ["HSE06 relaxation and search for lower states of the perfect supercell, in the DFT code (120 atoms): 48 s on one H200.", "HSE06 relaxation and search for lower states, in the DFT code, 2 runs (121 atoms): 32 to 35 s each on one H100.", "HSE06 relaxations and searches for lower states under strain of the perfect supercell, in the DFT code, 5 runs (120 atoms): 47 to 87 s each on one H200.", "HSE06 relaxations and searches for lower states under strain, in the DFT code, 2 runs (121 atoms): 197 to 203 s each on one H100.", "DD-r²SCAN relaxation and search for lower states of the perfect supercell, in the DFT code (120 atoms): 39 s on one H200.", "DD-r²SCAN relaxation and search for lower states, in the DFT code, 2 runs (121 atoms): 44 to 58 s each on one H100.", "r²SCAN relaxation and search for lower states of the perfect supercell, in the DFT code (120 atoms): 177 s on 8 vCPUs (AMD EPYC).", "r²SCAN relaxation and search for lower states, in the DFT code, 2 runs (121 atoms): 337 to 344 s each on 8 vCPUs (AMD EPYC 9755)."]}